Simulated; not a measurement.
{"series": "Diffusion of N along grain boundaries of Co (hcp)", "what_changes": "the boundary", "about": "These values are gathered from the members' own records, and the series may have further members that aren't given here. A pair of members is compared in the methods that have both. The methods disagree on it if two put it in opposite orders, each by more than any stated margin, and it's otherwise too close to tell if one is within that margin. Signs are counted likewise. A percentage is null where the mean size is within the margin. Agreement between methods doesn't show that they're right.", "quantities": [{"quantity": "activation energy in the easiest direction, in eV", "methods_and_checks": ["Each activation energy counts from the lowest state in its own cell, so a boundary that binds the mover can have a higher one than the crystal and still carry more. H, B, C, N and O were made to travel only as interstitials. This sort missed its lab check, of activation energies in metals. Differences between guests in one metal were off by 0.41 eV, or 148% of their measured size. Differences between metals' self-diffusion were off by 0.50 eV, or 54% of their measured size. Most guests' measurements are of the triple product, which includes segregation, and were compared with the route's top over the guest in the perfect crystal. The median of three of our higher-energy boundaries stood for a polycrystal. Each was taken in its easiest direction, though a real polycrystal needs the harder ones too."], "members": [{"member": "(10-11)[1-210] symmetric tilt boundary"}, {"member": "(10-13)[1-210] symmetric tilt boundary"}, {"member": "(10-12)[1-210] symmetric tilt boundary"}, {"member": "(11-22)[1-100] symmetric tilt boundary"}, {"member": "Σ7 (21-30)[0001] symmetric tilt boundary"}, {"member": "Σ13 (31-40)[0001] symmetric tilt boundary"}]}, {"quantity": "segregation energy of the lowest state, in eV (negative where it's bound)", "methods_and_checks": ["Each activation energy counts from the lowest state in its own cell, so a boundary that binds the mover can have a higher one than the crystal and still carry more. H, B, C, N and O were made to travel only as interstitials. This sort missed its lab check, of activation energies in metals. Differences between guests in one metal were off by 0.41 eV, or 148% of their measured size. Differences between metals' self-diffusion were off by 0.50 eV, or 54% of their measured size. Most guests' measurements are of the triple product, which includes segregation, and were compared with the route's top over the guest in the perfect crystal. The median of three of our higher-energy boundaries stood for a polycrystal. Each was taken in its easiest direction, though a real polycrystal needs the harder ones too."], "members": [{"member": "(10-11)[1-210] symmetric tilt boundary"}, {"member": "(10-13)[1-210] symmetric tilt boundary"}, {"member": "(10-12)[1-210] symmetric tilt boundary"}, {"member": "(11-22)[1-100] symmetric tilt boundary"}, {"member": "Σ7 (21-30)[0001] symmetric tilt boundary"}, {"member": "Σ13 (31-40)[0001] symmetric tilt boundary"}]}, {"quantity": "activation energy in the easiest direction less the perfect crystal's, in eV", "methods_and_checks": ["Each activation energy counts from the lowest state in its own cell, so a boundary that binds the mover can have a higher one than the crystal and still carry more. H, B, C, N and O were made to travel only as interstitials. This sort missed its lab check, of activation energies in metals. Differences between guests in one metal were off by 0.41 eV, or 148% of their measured size. Differences between metals' self-diffusion were off by 0.50 eV, or 54% of their measured size. Most guests' measurements are of the triple product, which includes segregation, and were compared with the route's top over the guest in the perfect crystal. The median of three of our higher-energy boundaries stood for a polycrystal. Each was taken in its easiest direction, though a real polycrystal needs the harder ones too."], "members": [{"member": "(10-11)[1-210] symmetric tilt boundary"}, {"member": "(10-13)[1-210] symmetric tilt boundary"}, {"member": "(10-12)[1-210] symmetric tilt boundary"}, {"member": "(11-22)[1-100] symmetric tilt boundary"}, {"member": "Σ7 (21-30)[0001] symmetric tilt boundary"}, {"member": "Σ13 (31-40)[0001] symmetric tilt boundary"}]}, {"quantity": "activation energy of that mover's dilute flux in the easiest direction less the perfect crystal's, in eV (with the segregation energy counted)", "methods_and_checks": ["Each activation energy counts from the lowest state in its own cell, so a boundary that binds the mover can have a higher one than the crystal and still carry more. H, B, C, N and O were made to travel only as interstitials. This sort missed its lab check, of activation energies in metals. Differences between guests in one metal were off by 0.41 eV, or 148% of their measured size. Differences between metals' self-diffusion were off by 0.50 eV, or 54% of their measured size. Most guests' measurements are of the triple product, which includes segregation, and were compared with the route's top over the guest in the perfect crystal. The median of three of our higher-energy boundaries stood for a polycrystal. Each was taken in its easiest direction, though a real polycrystal needs the harder ones too."], "members": [{"member": "(10-11)[1-210] symmetric tilt boundary"}, {"member": "(10-13)[1-210] symmetric tilt boundary"}, {"member": "(10-12)[1-210] symmetric tilt boundary"}, {"member": "(11-22)[1-100] symmetric tilt boundary"}, {"member": "Σ7 (21-30)[0001] symmetric tilt boundary"}, {"member": "Σ13 (31-40)[0001] symmetric tilt boundary"}]}]}